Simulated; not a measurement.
{"material": "P6₃mc GaN(10-10) on Pna2₁ ZnCl₂(110)", "family": "junctions of semiconductors and insulators", "design": {"substrate": "ZnCl2", "film": "GaN", "fit": 1}, "method": "One abrupt interface between two stoichiometric slabs in vacuum, at 0 K, with the film strained to the substrate. Indices are on the axes of each space group's standard setting. Each crystal was relaxed beforehand in r²SCAN+rVV10 in VASP. The learned potential PET-MAD ranked its faces and endings, and with D3 chose the arrangement, and but for magnetic metals and some other magnets set the film's thinning and inner displacements and each slab's far face, which DFT holds as they are. r²SCAN+rVV10 in our DFT code (PAW, 480 eV, dipole correction) relaxed up to 6 Å on each side of the interface, and the same atoms of each slab alone, for up to three pairs of endings. The values are those of the pair with the highest work of separation less the cost of its two cuts, which is the potential's less what the bare slabs gain in DFT. Band edges are those of the unstrained bulk crystals in HSE06, plus any spin–orbit shift from r²SCAN in VASP, lined up by the atoms' potentials in each slab's middle, and followed to the interface along any field there.", "check_against_measurements": {"summary": "The valence offsets were compared with published measurements on 103 pairs, whatever face was measured, and the conduction offsets on 40, many of them derived from measured gaps. They were 0.91 and 0.93 eV off (root mean square). Half of the valence offsets were within 0.38 eV, but 19 missed by over 1 eV, and the worst by 3.9 eV. Sorted afterwards, those with a face that is said to be made neutral by a partly filled plane, or with a warning of a field, did no better than predicting no change, and those with a gap of over 6 eV were about 1.2 eV off. The work and the dipole are unchecked. About a fifth of the library was added after this comparison: most of its magnets, ordered alloys and semimetals, every crystal of over 24 atoms, and those with Pr, Nd or a noble gas.", "properties": {"valence offset": {"bar": "missed, with a mean error in a change of 0.92 eV, against a bar of 0.35 and 1.76 for predicting no change", "least_change_taken_as_resolved": "0.95 eV"}, "conduction offset": {"bar": "missed, with a mean error in a change of 0.70 eV, against a bar of 0.35 and 1.42 for predicting no change", "least_change_taken_as_resolved": "0.95 eV"}}}, "warnings": ["Nothing tests how far the two crystals would react in time, or whether this interface could be grown. Other faces, endings or oxygen contents can give very different values."], "caution": "Some of these results are doubtful; see the notes after them.", "substrate": {"formula": "ZnCl2", "space_group": "Pna2_1", "lattice_lengths_A": [6.367, 7.531, 6.056], "face": "(110)", "cells_in_the_ending": 1, "outer_planes_before_relaxing": "Cl, Cl at 1.2 Å, ZnCl at 1.7 Å, ZnCl at 2.4 Å", "on_the_relaxed_bare_face": "each element's outermost atom lies at a depth of 0.0 Å for Cl and 1.0 Å for Zn", "hse06_gap_eV": 5.57, "r2scan_rvv10_gap_without_spin_orbit_coupling_eV": 4.61, "spin_orbit_coupling_included": true, "bare_ionisation_energy_eV": 8.47, "bare_electron_affinity_eV": 2.91}, "film": {"formula": "GaN", "space_group": "P6_3mc", "lattice_lengths_A": [3.182, 3.182, 5.183], "face": "(10-10)", "cells_in_the_ending": 1, "outer_planes_before_relaxing": "GaN, GaN at 0.9 Å, GaN at 2.8 Å", "on_the_relaxed_bare_face": "each element's outermost atom lies at a depth of 0.0 Å for N and 0.3 Å for Ga", "note": "The lattice lengths are the unstrained crystal's, and the bare levels the strained film's.", "hse06_gap_eV": 3.2, "r2scan_rvv10_gap_without_spin_orbit_coupling_eV": 2.32, "spin_orbit_coupling_included": true, "bare_ionisation_energy_eV": 6.55, "bare_electron_affinity_eV": 3.35}, "fit": "4 cells of GaN(10-10) on 1 of ZnCl₂(110), with [1-210] along [001], in 59.7 Å² and 160 atoms; the film is strained by −4.9% and −4.9% in the plane and +3.4% along its normal", "values": {"valence_offset_eV": 1.91, "conduction_offset_eV": -0.46, "work_of_separation_J_per_m2": 0.92, "shortest_distance_across_A": 1.91, "interface_dipole_eV": -0.01, "alignment": "straddling (type I), with the lower conduction edge in GaN and the higher valence edge in GaN"}, "standard_errors": {"valence_offset_eV": 0.02, "conduction_offset_eV": 0.02}, "definitions": {"valence_offset_eV": "The film's valence edge less the substrate's.", "conduction_offset_eV": "The film's conduction edge less the substrate's.", "work_of_separation_J_per_m2": "The energy to part the interface into two relaxed slabs, with the film still strained.", "shortest_distance_across_A": "The shortest distance between an atom of the substrate and one of the film.", "interface_dipole_eV": "How far joining raises the film's levels against the substrate's, from where a common vacuum level puts them.", "standard_errors": "Rough allowances for tied endings, a field in a slab, charge in r²SCAN's bands or a semimetal's gap on the k-mesh. They aren't statistical, and leave out the method's own error."}, "search": ["the learned potential PET-MAD, with D3's dispersion, relaxed 32 placings of 2 pairs of endings, and has a work of separation of 0.94 J/m² for this one", "ZnCl₂ ends, before relaxing and in one cell of its face, in Cl, Cl at 1.2 Å, ZnCl at 1.7 Å, ZnCl at 2.4 Å", "GaN ends, before relaxing and in one cell of its face, in GaN, GaN at 0.9 Å, GaN at 2.8 Å"], "other_endings": ["in the same DFT with ZnCl₂ ending in Cl, Cl at 0.8 Å, ZnCl at 1.2 Å, ZnCl at 2.0 Å, which ranks 0.01 J/m² behind: valence offset +1.94 eV, conduction offset −0.43 eV, dipole −0.02 eV and work of separation 0.92 J/m², with a bare ionisation energy of 8.51 eV for ZnCl₂ and N–Zn nearest across (its joined cell's furthest atom, of Cl, moved 1.12 Å; less sure, for a rearranged bare slab)", "another pair of endings ties with the first, in this ranking or in the potential's alone, so its values could have come first"], "bonding": "shortest distance across 1.91 Å (N–Zn, the film's atom first); contacts within 1.17 times their covalent radii and 0.7 Å of both atoms' shortest: N–Zn 1.7 per nm² at 1.91 Å, Ga–Cl 3.3 per nm² at 2.36–2.43 Å", "structure": {"cell_A": [[6.056, 0.0, 0.0], [0.0, 9.862, 0.0], [0.0, 0.0, 53.76]], "symbols": "Cl Cl Zn Cl Cl Zn Zn Cl Cl Zn Cl Cl Cl Cl Zn Cl Cl Zn Zn Cl Cl Zn Cl Cl Cl Cl Zn Cl Cl Zn Zn Cl Cl Zn Cl Cl Cl Cl Zn Cl Cl Zn Zn Cl Cl Zn Cl Cl Ga N Ga N Ga N Ga N Ga N Ga N Ga N Ga N Ga N Ga N Ga N Ga N Ga N Ga N Ga N Ga N Ga N Ga N Ga N Ga N Ga N Ga N Ga N Ga N Ga N Ga N Ga N Ga N Ga N Ga N Ga N Ga N Ga N Ga N Ga N Ga N Ga N Ga N Ga N Ga N Ga N Ga N Ga N Ga N Ga N Ga N Ga N Ga N Ga N Ga N Ga N Ga N Ga N Ga N Ga N Ga N", "substrate_atoms": 48, "positions_from_the_learned_potential_A": [[3.93, 3.8, 7.44], [3.74, 0.13, 8.48], [3.12, 2.38, 8.82], [0.83, 2.09, 8.96], [3.69, 6.47, 9.68], [5.78, 6.5, 10.37], [2.98, 8.63, 10.06], [0.69, 8.46, 10.02], [3.79, 2.84, 11.01], [6.03, 2.76, 10.91], [0.83, 4.9, 11.36], [3.76, 9.2, 12.13], [0.79, 1.49, 12.63], [3.78, 5.75, 13.39], [3.02, 7.85, 13.8], [0.74, 7.79, 13.85], [3.77, 2.26, 14.55], [6.04, 2.23, 14.62], [3.02, 4.36, 15.01], [0.74, 4.32, 15.08], [3.77, 8.65, 15.78], [6.04, 8.59, 15.83], [0.75, 0.83, 16.24], [3.78, 5.1, 17.02], [0.75, 7.23, 17.48], [3.78, 1.64, 18.26], [3.02, 3.74, 18.66], [0.74, 3.68, 18.71], [3.77, 8.01, 19.42], [6.04, 7.98, 19.48], [3.02, 0.25, 19.87], [0.74, 0.21, 19.94], [3.77, 4.54, 20.65], [6.04, 4.48, 20.7], [0.75, 6.58, 21.1], [3.69, 1.17, 21.82], [0.74, 3.21, 22.46], [3.85, 7.61, 22.84], [3.25, 9.68, 23.59], [1.04, 9.36, 24.17], [3.9, 4.18, 24.48], [0.11, 4.05, 24.46], [3.16, 6.28, 24.52], [0.92, 6.12, 24.88], [4.26, 1.04, 25.2], [0.1, 0.08, 26.14], [1.05, 2.63, 26.07], [3.95, 7.67, 26.16], [4.76, 4.39, 46.0], [4.76, 2.62, 46.32], [3.25, 2.11, 45.34], [3.25, 0.22, 45.22], [3.25, 4.55, 43.35], [3.25, 2.65, 43.44], [1.74, 2.11, 42.42], [1.73, 0.2, 42.38], [4.76, 4.56, 40.56], [4.76, 2.66, 40.57], [3.25, 2.1, 39.56], [3.25, 0.2, 39.54], [3.25, 4.56, 37.7], [3.25, 2.66, 37.72], [1.73, 2.1, 36.71], [1.73, 0.2, 36.69], [4.76, 4.56, 34.85], [4.76, 2.66, 34.87], [3.25, 2.1, 33.86], [3.25, 0.2, 33.84], [3.24, 4.57, 32.0], [3.25, 2.66, 32.03], [1.73, 2.08, 31.07], [1.72, 0.18, 30.97], [4.73, 4.57, 29.11], [4.78, 2.67, 29.17], [3.24, 1.98, 28.42], [3.23, 0.2, 28.13], [4.76, 9.32, 46.0], [4.76, 7.55, 46.32], [3.25, 7.04, 45.34], [3.25, 5.15, 45.22], [3.25, 9.48, 43.35], [3.25, 7.59, 43.44], [1.74, 7.04, 42.42], [1.73, 5.14, 42.38], [4.76, 9.49, 40.56], [4.76, 7.59, 40.57], [3.25, 7.03, 39.56], [3.25, 5.13, 39.54], [3.25, 9.49, 37.7], [3.25, 7.59, 37.72], [1.73, 7.03, 36.71], [1.73, 5.13, 36.69], [4.76, 9.49, 34.85], [4.76, 7.59, 34.87], [3.25, 7.03, 33.86], [3.25, 5.13, 33.84], [3.24, 9.51, 31.98], [3.24, 7.61, 32.03], [1.74, 7.02, 31.03], [1.73, 5.13, 31.0], [4.73, 9.5, 29.09], [4.76, 7.61, 29.21], [3.27, 6.89, 28.26], [3.23, 5.06, 28.14], [1.74, 4.39, 46.0], [1.74, 2.62, 46.32], [0.22, 2.11, 45.34], [0.22, 0.22, 45.22], [0.22, 4.55, 43.35], [0.22, 2.65, 43.44], [4.76, 2.11, 42.42], [4.76, 0.2, 42.38], [1.73, 4.56, 40.56], [1.73, 2.66, 40.57], [0.22, 2.1, 39.56], [0.22, 0.2, 39.54], [0.22, 4.56, 37.7], [0.22, 2.66, 37.72], [4.76, 2.1, 36.71], [4.76, 0.2, 36.69], [1.73, 4.56, 34.85], [1.73, 2.66, 34.87], [0.22, 2.1, 33.86], [0.22, 0.2, 33.84], [0.22, 4.58, 32.0], [0.22, 2.67, 32.04], [4.77, 2.09, 31.04], [4.77, 0.19, 30.97], [1.74, 4.57, 29.12], [1.73, 2.67, 29.24], [0.25, 2.09, 28.26], [0.2, 0.2, 28.05], [1.74, 9.32, 46.0], [1.74, 7.55, 46.32], [0.22, 7.04, 45.34], [0.22, 5.15, 45.22], [0.22, 9.48, 43.35], [0.22, 7.59, 43.44], [4.76, 7.04, 42.42], [4.76, 5.14, 42.38], [1.73, 9.49, 40.56], [1.73, 7.59, 40.57], [0.22, 7.03, 39.56], [0.22, 5.13, 39.54], [0.22, 9.49, 37.7], [0.22, 7.59, 37.72], [4.76, 7.03, 36.71], [4.76, 5.13, 36.69], [1.73, 9.49, 34.85], [1.73, 7.59, 34.87], [0.22, 7.03, 33.86], [0.22, 5.13, 33.84], [0.21, 9.49, 32.0], [0.22, 7.59, 32.03], [4.76, 7.01, 31.06], [4.76, 5.12, 31.0], [1.73, 9.5, 29.07], [1.75, 7.61, 29.14], [0.21, 6.83, 28.45], [0.21, 5.06, 28.16]], "relaxed_positions_A": [[3.93, 3.8, 7.44], [3.74, 0.13, 8.48], [3.12, 2.38, 8.82], [0.83, 2.09, 8.96], [3.69, 6.47, 9.68], [5.78, 6.5, 10.37], [2.98, 8.63, 10.06], [0.69, 8.46, 10.02], [3.79, 2.84, 11.01], [6.03, 2.76, 10.91], [0.83, 4.9, 11.36], [3.76, 9.2, 12.13], [0.79, 1.49, 12.63], [3.78, 5.75, 13.39], [3.02, 7.85, 13.8], [0.74, 7.79, 13.85], [3.77, 2.26, 14.55], [6.04, 2.23, 14.62], [3.02, 4.36, 15.01], [0.74, 4.32, 15.08], [3.77, 8.65, 15.78], [6.04, 8.59, 15.83], [0.75, 0.83, 16.24], [3.78, 5.1, 17.02], [0.75, 7.23, 17.48], [3.78, 1.64, 18.26], [3.02, 3.74, 18.66], [0.74, 3.68, 18.71], [3.77, 8.01, 19.42], [6.04, 7.98, 19.48], [3.02, 0.25, 19.87], [0.74, 0.21, 19.94], [3.77, 4.54, 20.65], [6.04, 4.48, 20.7], [0.75, 6.58, 21.1], [3.69, 1.15, 21.82], [0.75, 3.22, 22.45], [3.84, 7.6, 22.83], [3.25, 9.66, 23.6], [1.04, 9.37, 24.16], [3.91, 4.17, 24.43], [0.12, 4.05, 24.48], [3.16, 6.27, 24.55], [0.91, 6.13, 24.84], [4.25, 1.03, 25.19], [0.11, 0.08, 26.14], [1.04, 2.62, 26.04], [3.94, 7.69, 26.15], [4.76, 4.39, 46.0], [4.76, 2.62, 46.32], [3.25, 2.1, 45.34], [3.25, 0.21, 45.23], [3.25, 4.54, 43.36], [3.25, 2.65, 43.44], [1.73, 2.1, 42.42], [1.73, 0.2, 42.39], [4.76, 4.56, 40.56], [4.76, 2.66, 40.58], [3.25, 2.1, 39.56], [3.24, 0.19, 39.54], [3.24, 4.56, 37.71], [3.25, 2.66, 37.73], [1.73, 2.1, 36.71], [1.73, 0.19, 36.69], [4.76, 4.56, 34.86], [4.76, 2.66, 34.87], [3.25, 2.1, 33.86], [3.24, 0.19, 33.84], [3.24, 4.57, 32.0], [3.25, 2.66, 32.03], [1.73, 2.08, 31.07], [1.71, 0.18, 30.97], [4.73, 4.58, 29.1], [4.78, 2.67, 29.18], [3.24, 1.99, 28.4], [3.23, 0.2, 28.13], [4.76, 9.32, 46.0], [4.76, 7.55, 46.32], [3.25, 7.03, 45.34], [3.25, 5.14, 45.23], [3.25, 9.47, 43.36], [3.25, 7.58, 43.44], [1.73, 7.04, 42.42], [1.73, 5.13, 42.39], [4.76, 9.49, 40.56], [4.76, 7.59, 40.58], [3.25, 7.03, 39.56], [3.24, 5.12, 39.54], [3.24, 9.49, 37.71], [3.25, 7.59, 37.73], [1.73, 7.03, 36.71], [1.73, 5.12, 36.69], [4.76, 9.49, 34.86], [4.76, 7.59, 34.87], [3.25, 7.03, 33.86], [3.24, 5.12, 33.84], [3.24, 9.51, 31.98], [3.25, 7.61, 32.03], [1.74, 7.02, 31.03], [1.73, 5.13, 31.0], [4.73, 9.5, 29.08], [4.76, 7.61, 29.21], [3.27, 6.88, 28.26], [3.23, 5.06, 28.13], [1.73, 4.39, 46.0], [1.73, 2.62, 46.32], [0.22, 2.1, 45.34], [0.22, 0.21, 45.23], [0.22, 4.54, 43.36], [0.22, 2.65, 43.44], [4.76, 2.1, 42.42], [4.76, 0.2, 42.39], [1.73, 4.56, 40.56], [1.73, 2.66, 40.58], [0.22, 2.1, 39.56], [0.22, 0.19, 39.54], [0.22, 4.56, 37.71], [0.22, 2.66, 37.73], [4.76, 2.1, 36.71], [4.76, 0.19, 36.69], [1.73, 4.56, 34.86], [1.73, 2.66, 34.87], [0.22, 2.1, 33.86], [0.22, 0.19, 33.84], [0.22, 4.57, 32.0], [0.22, 2.67, 32.04], [4.77, 2.09, 31.05], [4.77, 0.2, 30.97], [1.74, 4.58, 29.11], [1.73, 2.67, 29.23], [0.25, 2.09, 28.27], [0.2, 0.21, 28.04], [1.73, 9.32, 46.0], [1.73, 7.55, 46.32], [0.22, 7.03, 45.34], [0.22, 5.14, 45.23], [0.22, 9.47, 43.36], [0.22, 7.58, 43.44], [4.76, 7.04, 42.42], [4.76, 5.13, 42.39], [1.73, 9.49, 40.56], [1.73, 7.59, 40.58], [0.22, 7.03, 39.56], [0.22, 5.12, 39.54], [0.22, 9.49, 37.71], [0.22, 7.59, 37.73], [4.76, 7.03, 36.71], [4.76, 5.12, 36.69], [1.73, 9.49, 34.86], [1.73, 7.59, 34.87], [0.22, 7.03, 33.86], [0.22, 5.12, 33.84], [0.21, 9.49, 32.0], [0.22, 7.59, 32.03], [4.76, 7.01, 31.05], [4.75, 5.12, 31.0], [1.73, 9.5, 29.07], [1.75, 7.61, 29.14], [0.21, 6.84, 28.42], [0.21, 5.06, 28.14]], "largest_force_eV_per_A": 0.041}, "notes_on_the_results": {"warnings": ["The joined cell has rearranged, moving an atom of Cl in ZnCl₂ by 3.6 Å, and another search could end elsewhere.", "Alone, the slab of ZnCl₂ has rearranged, moving an atom of Cl by 2.4 Å. Its bare levels are that slab's, and the work is measured against it."]}, "run_times": ["structure search with the learned potential PET-MAD and D3 (160 atoms): 414 s on 16 vCPUs (AMD EPYC).", "r²SCAN+rVV10 potentials and edges of a bulk crystal in our DFT code, 2 runs (4 to 12 atoms): 6 to 7 s each on 16 vCPUs (AMD EPYC, Intel Xeon).", "HSE06 band edges of a bulk crystal in our DFT code, 2 runs (4 to 12 atoms): 9 to 11 s each on 16 vCPUs (AMD EPYC, Intel Xeon).", "r²SCAN+rVV10 relaxation of a slab in our DFT code, 5 runs (48 to 160 atoms): 29 to 294 s each on 16 vCPUs (AMD EPYC, Intel Xeon).", "r²SCAN+rVV10 single point of a slab in our DFT code, 5 runs (48 to 160 atoms): 16 to 202 s each on 16 vCPUs (AMD EPYC)."]}